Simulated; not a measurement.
{"series": "Local modes of Al_Y in bixbyite Y₂O₃, by charge", "what_changes": "the charge", "about": "These values are gathered from the members' own records, and the series may have further members that aren't given here. A pair of members is compared in the methods that have both. The methods disagree on it if two put it in opposite orders, each by more than any stated margin, and it's otherwise too close to tell if one is within that margin. Signs are counted likewise. A percentage is null where the mean size is within the margin. Agreement between methods doesn't show that they're right.", "quantities": [{"quantity": "the harmonic wavenumber of the highest local vibrational mode of the defect's light atoms and their neighbours, in cm⁻¹", "methods_and_checks": ["Plane-wave PAW DFT in VASP, by finite displacements, in cells of 64 to 224 sites. Each method relaxes the defect itself, on one fixed lattice. A mode counts as local only outside the host's phonon bands, so a defect with none may still vibrate faster than one whose mode lies in a gap between them. Another method's value is for the mode that is highest in r²SCAN, though it may not be that method's own highest. It's r²SCAN's value times their ratio, which may be from a smaller cell or fewer k-points. A small v is a vacancy. For modes of heavier atoms, r²SCAN passed a check against 45 measured lines in semiconductors, with none in an oxide. It found no mode for one. Its harmonic values of the rest were 2.0% off on average and 9% at worst, and its changes between defects in one host were 8% off, with the right sign in 269 of the 270 that were over 3%. HSE06 was about 2% off, and PBEsol and RPBE 3 to 4% too low."], "members": [{"member": "-1", "note": "In r²SCAN it lies 3% above the host's phonon bands, but so near them that the longest longitudinal optical waves, which the cell lacks, may reach it. It's mostly a motion of the atoms about the light ones. The defect has another mode, which lies higher and above the bands, but has no value here.", "r²SCAN": 636.0, "HSE06": 632.0, "PBEsol": 606.0, "RPBE": 622.0}, {"member": "0", "note": "In r²SCAN it lies 2% above the host's phonon bands, but so near them that the longest longitudinal optical waves, which the cell lacks, may reach it. It's mostly a motion of the atoms about the light ones. The defect has another mode, which lies higher and above the bands, but has no value here.", "r²SCAN": 634.0, "HSE06": 631.0, "PBEsol": 606.0, "RPBE": 621.0}, {"member": "+1", "note": "In r²SCAN it lies 4% above the host's phonon bands, but so near them that the longest longitudinal optical waves, which the cell lacks, may reach it. The light atom with the largest share is Al (16%), which is nearest to O at 1.83 Å and O at 1.84 Å.", "r²SCAN": 646.0, "HSE06": 648.0, "PBEsol": 595.0, "RPBE": 614.0}, {"member": "+2", "note": "In r²SCAN it lies 5% above the host's phonon bands, but so near them that the longest longitudinal optical waves, which the cell lacks, may reach it. The light atom with the largest share is Al (18%), which is nearest to O at 1.82 Å and O at 1.82 Å.", "r²SCAN": 648.0, "HSE06": 647.0, "PBEsol": 603.0, "RPBE": 625.0}], "agreement": {"margin": 10.0, "all methods": {"on_each_member's_sign": {"agree": 4, "disagree": 0}, "on_each_pair's_order": {"agree": 0, "disagree": 2, "too_close_to_tell": 4}}, "HSE06 against r²SCAN": {"on_each_member's_sign": {"agree": 4, "disagree": 0}, "on_each_pair's_order": {"agree": 3, "disagree": 0, "too_close_to_tell": 3}, "mean_difference": -1.5, "mean_absolute_difference_as_percent_of_the_mean_size": 0.4, "mean_absolute_difference_in_changes_between_members_as_percent_of_their_mean_size": null}, "PBEsol against r²SCAN": {"on_each_member's_sign": {"agree": 4, "disagree": 0}, "on_each_pair's_order": {"agree": 0, "disagree": 1, "too_close_to_tell": 5}, "mean_difference": -38.5, "mean_absolute_difference_as_percent_of_the_mean_size": 6.0, "mean_absolute_difference_in_changes_between_members_as_percent_of_their_mean_size": null}, "RPBE against r²SCAN": {"on_each_member's_sign": {"agree": 4, "disagree": 0}, "on_each_pair's_order": {"agree": 0, "disagree": 0, "too_close_to_tell": 6}, "mean_difference": -20.5, "mean_absolute_difference_as_percent_of_the_mean_size": 3.2, "mean_absolute_difference_in_changes_between_members_as_percent_of_their_mean_size": null}}}]}